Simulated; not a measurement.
{"material": "P6₃/mmc Ti₂AlN(0001) on I-42d ZnSnSb₂(110)", "family": "metals on semiconductors and insulators", "design": {"substrate": "ZnSnSb2", "film": "Ti2AlN", "fit": 1}, "method": "One abrupt interface between two stoichiometric slabs in vacuum, at 0 K, with the film strained to the substrate. Indices are on the axes of each space group's standard setting. Each crystal was relaxed beforehand in r²SCAN+rVV10 in VASP. The learned potential PET-MAD ranked its faces and endings, and with D3 chose the arrangement, and but for magnetic metals and some other magnets set the film's thinning and inner displacements and each slab's far face, which DFT holds as they are. r²SCAN+rVV10 in our DFT code (PAW, 480 eV, dipole correction) relaxed up to 6 Å on each side of the interface, and the same atoms of each slab alone, for up to three pairs of endings. The values are those of the pair with the highest work of separation less the cost of its two cuts, which is the potential's less what the bare slabs gain in DFT. Band edges are those of the unstrained bulk crystals in HSE06, plus any spin–orbit shift from r²SCAN in VASP, lined up by the atoms' potentials in each slab's middle, and followed to the interface along any field there.", "check_against_measurements": {"summary": "The barriers were compared with published measurements on 249 pairs, whatever face was measured and with a pair's two barriers related by its measured gap, and were 0.45 eV off for electrons and 0.53 for holes (root mean square), with the largest misses on wide gaps. Their differences between two substrates under one metal beat predicting none, though for electrons only narrowly without the gaps of over 5 eV, but those between two metals on one substrate didn't: they were 0.44 eV off against 0.38, though 70% of those measured at 0.2 eV or more had the right sign. The works were compared with those of 62 pairs, mostly from liquid drops on ceramics or glass and then raised by 28% (the median by which the solid metals' calculated surface energies exceed their liquids' measured surface tensions), and were 0.76 J/m² too high on average, most of all on nitrides, SiC and diamond, and their differences were worse than predicting none (1.04 against 0.54 J/m²). The dipole is unchecked. Where two metals' barriers were calculated to differ by 0.65 eV or more, the measured difference was typically a third of that, so a ranking of metals is the calculation's, and may not hold in real contacts. The 25 electron barriers that were calculated at 0.6 eV or less, with 1.5 eV or more for holes, were 0.5 eV too low on average. About a fifth of the library was added after this comparison: most of its magnets, ordered alloys and semimetals, every crystal of over 24 atoms, and those with Pr, Nd or a noble gas. Eleven electron barriers with those metals, seven of them Cr's, were then 0.77 eV off, or 0.43 without Cr on BN, which was 2.2 eV too low. Three more were stopped unfinished.", "properties": {"electron barrier": {"bar": "missed, with an error in a change of substrate of 0.63 eV, against a bar of 0.40 and 1.31 for predicting no change", "least_change_taken_as_resolved": "0.65 eV"}, "hole barrier": {"bar": "missed, with an error in a change of substrate of 0.80 eV, against a bar of 0.40 and 1.71 for predicting no change", "least_change_taken_as_resolved": "0.8 eV"}}, "failed": {"a barrier's change between two metals on one substrate": "an error of 0.44 eV, against a bar of 0.40 and 0.38 for predicting no change", "work of separation": "an error in a change of 1.04 J/m², against a bar of 0.45 and 0.54 for predicting no change"}}, "known_limit": "Against measurements of liquid metals on crystals with a gap, this method's works of separation did worse than predicting no change. They are those of ideal, clean faces, and can be many times the measured ones, above all on diamond, SiC and nitrides. Our DFT code often warns that a k-mesh, which is shifted off Γ, lacks the crystal's symmetry. For 107 bulk crystals with that warning, the HSE06 gaps were within 0.1 eV of VASP's. Its effect on the slabs is untested.", "warnings": ["Nothing tests how far the two crystals would react in time, or whether this interface could be grown. Other faces, endings or oxygen contents can give very different values."], "caution": "Some of these results are doubtful; see the notes after them.", "substrate": {"formula": "ZnSnSb2", "space_group": "I-42d", "lattice_lengths_A": [6.287, 6.287, 12.616], "face": "(110)", "cells_in_the_ending": 1, "outer_planes_before_relaxing": "ZnSnSb₂, ZnSnSb₂ at 2.3 Å", "on_the_relaxed_bare_face": "each element's outermost atom lies at a depth of 0.0 Å for Sb, 0.8 Å for Sn and 0.8 Å for Zn", "hse06_gap_eV": 0.36, "r2scan_rvv10_gap_without_spin_orbit_coupling_eV": 0.23, "spin_orbit_coupling_included": true, "bare_ionisation_energy_eV": 4.6, "bare_electron_affinity_eV": 4.24}, "film": {"formula": "Ti2AlN", "space_group": "P6_3/mmc", "lattice_lengths_A": [2.975, 2.975, 13.605], "face": "(0001)", "cells_in_the_ending": 1, "outer_planes_before_relaxing": "Ti, N at 1.2 Å, Ti at 2.3 Å", "on_the_relaxed_bare_face": "each element's outermost atom lies at a depth of 0.0 Å for Ti, 1.1 Å for N and 4.6 Å for Al", "note": "The lattice lengths are the unstrained crystal's, and the bare levels the strained film's.", "bare_work_function_eV": 4.87}, "fit": "15 cells of Ti₂AlN(0001) on 2 of ZnSnSb₂(110), with [4-510] along [1-11], in 112.2 Å² and 200 atoms; the film is strained by −0.1% and −2.3% in the plane and +0.8% along its normal", "values": {"electron_barrier_eV": 0.19, "hole_barrier_eV": 0.18, "work_of_separation_J_per_m2": 2.78, "shortest_distance_across_A": 2.64, "interface_dipole_eV": 0.44}, "standard_errors": {"electron_barrier_eV": 0.2, "hole_barrier_eV": 0.2, "interface_dipole_eV": 0.2}, "definitions": {"electron_barrier_eV": "The substrate's conduction edge less the Fermi level.", "hole_barrier_eV": "The Fermi level less the substrate's valence edge.", "work_of_separation_J_per_m2": "The energy to part the interface into two relaxed slabs, with the film still strained.", "shortest_distance_across_A": "The shortest distance between an atom of the substrate and one of the film.", "interface_dipole_eV": "How far joining raises the film's levels against the substrate's, from where a common vacuum level puts them.", "standard_errors": "Rough allowances for tied endings, a field in a slab, charge in r²SCAN's bands or a semimetal's gap on the k-mesh. They aren't statistical, and leave out the method's own error."}, "search": ["the learned potential PET-MAD, with D3's dispersion, relaxed 32 placings of 2 pairs of endings, and has a work of separation of 3.05 J/m² for this one", "ZnSnSb₂ ends, before relaxing and in one cell of its face, in ZnSnSb₂, ZnSnSb₂ at 2.3 Å", "Ti₂AlN ends, before relaxing and in one cell of its face, in Ti, N at 1.2 Å, Ti at 2.3 Å"], "other_endings": [], "bonding": "shortest distance across 2.64 Å (Ti–Sn, the film's atom first); contacts within 1.17 times their covalent radii and 0.7 Å of both atoms' shortest: Ti–Sn 5.3 per nm² at 2.64–3.13 Å, Ti–Sb 10.7 per nm² at 2.67–2.98 Å, Ti–Zn 5.3 per nm² at 2.70–2.81 Å", "structure": {"cell_A": [[7.717, 0.0, 0.0], [2.527, 14.536, 0.0], [0.0, 0.0, 48.0]], "symbols": "Sb Zn Sn Sb Sb Zn Sn Sb Sb Zn Sn Sb Sb Zn Sn Sb Sb Zn Sn Sb Sb Zn Sn Sb Sb Zn Sn Sb Sb Zn Sn Sb Sb Zn Sn Sb Sb Zn Sn Sb Sb Zn Sn Sb Sb Zn Sn Sb Sb Zn Sn Sb Sb Zn Sn Sb Sb Zn Sn Sb Sb Zn Sn Sb Sb Zn Sn Sb Sb Zn Sn Sb Sb Zn Sn Sb Sb Zn Sn Sb Al Ti N Ti Al Ti N Ti Al Ti N Ti Al Ti N Ti Al Ti N Ti Al Ti N Ti Al Ti N Ti Al Ti N Ti Al Ti N Ti Al Ti N Ti Al Ti N Ti Al Ti N Ti Al Ti N Ti Al Ti N Ti Al Ti N Ti Al Ti N Ti Al Ti N Ti Al Ti N Ti Al Ti N Ti Al Ti N Ti Al Ti N Ti Al Ti N Ti Al Ti N Ti Al Ti N Ti Al Ti N Ti Al Ti N Ti Al Ti N Ti Al Ti N Ti Al Ti N Ti Al Ti N Ti", "substrate_atoms": 80, "positions_from_the_learned_potential_A": [[3.66, 2.76, 7.04], [8.55, 7.48, 7.8], [6.1, 3.93, 7.79], [6.26, 6.55, 7.0], [2.65, 6.46, 9.39], [2.61, 14.47, 9.35], [2.55, 3.64, 9.48], [7.66, 2.57, 9.65], [6.33, 6.27, 11.58], [6.42, 3.63, 11.71], [3.86, 0.0, 11.71], [3.92, 2.82, 11.83], [7.78, 2.82, 13.82], [2.56, 3.63, 13.94], [0.0, 0.0, 13.94], [2.48, 6.26, 14.06], [3.78, 2.63, 16.04], [8.98, 7.27, 16.16], [6.42, 3.63, 16.16], [6.48, 6.46, 16.28], [2.62, 6.46, 18.26], [0.0, 0.0, 18.38], [2.56, 3.63, 18.38], [7.64, 2.63, 18.5], [6.34, 6.26, 20.49], [6.42, 3.63, 20.61], [3.86, 0.0, 20.61], [3.92, 2.82, 20.72], [7.9, 2.77, 22.63], [2.63, 3.63, 22.86], [2.56, 14.5, 22.87], [2.42, 6.24, 22.96], [3.94, 2.69, 24.97], [3.84, 0.04, 25.1], [6.6, 3.65, 24.92], [6.33, 6.47, 25.04], [1.13, 6.48, 27.48], [0.19, 0.04, 27.47], [4.08, 3.96, 27.43], [8.11, 2.83, 27.34], [8.79, 10.03, 7.04], [3.43, 0.21, 7.8], [3.5, 11.2, 7.79], [3.66, 13.82, 7.0], [7.77, 13.73, 9.39], [5.21, 7.2, 9.35], [7.67, 10.91, 9.48], [5.06, 9.84, 9.65], [3.74, 13.54, 11.58], [3.82, 10.9, 11.71], [1.26, 7.27, 11.71], [9.04, 10.09, 11.83], [5.18, 10.09, 13.82], [7.68, 10.9, 13.94], [5.12, 7.27, 13.94], [7.61, 13.53, 14.06], [8.9, 9.9, 16.04], [6.39, 14.54, 16.16], [3.82, 10.9, 16.16], [3.88, 13.72, 16.28], [7.74, 13.72, 18.26], [5.12, 7.27, 18.38], [7.68, 10.9, 18.38], [5.05, 9.9, 18.5], [3.75, 13.53, 20.49], [3.82, 10.9, 20.61], [8.98, 7.27, 20.61], [9.04, 10.09, 20.72], [5.19, 10.09, 22.68], [7.64, 10.99, 22.75], [5.01, 7.28, 22.74], [7.6, 13.59, 22.98], [8.87, 9.92, 24.8], [8.81, 7.31, 24.94], [3.79, 10.89, 24.97], [3.88, 13.71, 25.29], [7.58, 13.85, 27.39], [5.42, 6.57, 27.51], [8.57, 10.75, 27.4], [4.5, 9.69, 27.48], [3.92, 6.95, 41.0], [4.49, 5.35, 38.76], [5.57, 6.64, 37.58], [3.91, 6.97, 36.4], [4.49, 5.36, 34.19], [3.9, 6.96, 31.99], [5.57, 6.64, 30.88], [4.49, 5.35, 29.68], [3.42, 4.05, 41.0], [3.99, 2.44, 38.76], [5.07, 3.73, 37.58], [3.41, 4.06, 36.4], [3.98, 2.45, 34.19], [3.38, 4.06, 31.96], [5.03, 3.73, 30.85], [3.98, 2.41, 29.69], [1.18, 5.98, 41.0], [1.75, 4.38, 38.76], [2.83, 5.67, 37.58], [1.17, 6.0, 36.4], [1.75, 4.39, 34.19], [1.16, 5.98, 31.96], [2.81, 5.67, 30.78], [1.73, 4.38, 29.5], [2.91, 1.14, 41.0], [6.01, 14.07, 38.76], [4.56, 0.83, 37.58], [2.9, 1.15, 36.4], [6.0, 14.08, 34.19], [2.89, 1.15, 31.96], [4.56, 0.8, 30.82], [5.99, 14.07, 29.65], [0.68, 3.08, 41.0], [1.24, 1.47, 38.76], [2.33, 2.77, 37.58], [0.66, 3.09, 36.4], [1.24, 1.48, 34.19], [0.66, 3.1, 31.93], [2.31, 2.78, 30.77], [1.23, 1.45, 29.62], [6.16, 5.02, 41.0], [6.73, 3.41, 38.76], [7.81, 4.7, 37.58], [6.15, 5.03, 36.4], [6.72, 3.42, 34.19], [6.15, 5.02, 31.98], [7.8, 4.7, 30.74], [6.65, 3.41, 29.62], [4.93, 12.77, 41.0], [5.5, 11.16, 38.76], [6.58, 12.46, 37.58], [4.92, 12.78, 36.4], [5.5, 11.17, 34.19], [4.92, 12.78, 31.96], [6.59, 12.47, 30.81], [5.53, 11.17, 29.6], [0.17, 0.17, 41.0], [3.27, 13.1, 38.76], [4.35, 14.39, 37.58], [0.16, 0.18, 36.4], [3.26, 13.11, 34.19], [0.15, 0.19, 31.96], [4.32, 14.38, 30.82], [3.29, 13.08, 29.64], [5.65, 2.11, 41.0], [6.22, 0.5, 38.76], [7.3, 1.8, 37.58], [5.64, 2.12, 36.4], [6.22, 0.51, 34.19], [5.64, 2.11, 31.97], [7.3, 1.81, 30.78], [6.23, 0.51, 29.61], [4.43, 9.86, 41.0], [5.0, 8.25, 38.76], [6.08, 9.55, 37.58], [4.42, 9.87, 36.4], [4.99, 8.26, 34.19], [4.44, 9.88, 31.97], [6.09, 9.55, 30.79], [5.01, 8.22, 29.68], [2.19, 11.8, 41.0], [2.76, 10.19, 38.76], [3.84, 11.49, 37.58], [2.18, 11.81, 36.4], [2.76, 10.2, 34.19], [2.19, 11.82, 31.97], [3.86, 11.47, 30.8], [2.76, 10.2, 29.64], [7.68, 13.74, 41.0], [8.24, 12.13, 38.76], [9.32, 13.42, 37.58], [7.66, 13.75, 36.4], [8.24, 12.14, 34.19], [7.67, 13.75, 31.97], [9.33, 13.43, 30.79], [8.24, 12.14, 29.67], [1.69, 8.89, 41.0], [2.26, 7.28, 38.76], [3.34, 8.58, 37.58], [1.68, 8.91, 36.4], [2.25, 7.3, 34.19], [1.68, 8.91, 31.98], [3.36, 8.6, 30.83], [2.28, 7.32, 29.7], [7.17, 10.83, 41.0], [7.74, 9.22, 38.76], [8.82, 10.52, 37.58], [7.16, 10.84, 36.4], [7.73, 9.23, 34.19], [7.16, 10.84, 31.97], [8.81, 10.51, 30.83], [7.75, 9.2, 29.62], [6.66, 7.92, 41.0], [7.23, 6.31, 38.76], [8.31, 7.61, 37.58], [6.65, 7.94, 36.4], [7.23, 6.33, 34.19], [6.67, 7.94, 31.98], [8.33, 7.6, 30.82], [7.21, 6.34, 29.65]], "relaxed_positions_A": [[3.66, 2.76, 7.04], [8.55, 7.48, 7.8], [6.1, 3.93, 7.79], [6.26, 6.55, 7.0], [2.65, 6.46, 9.39], [2.61, 14.47, 9.35], [2.55, 3.64, 9.48], [7.66, 2.57, 9.65], [6.33, 6.27, 11.58], [6.42, 3.63, 11.71], [3.86, 0.0, 11.71], [3.92, 2.82, 11.83], [7.78, 2.82, 13.82], [2.56, 3.63, 13.94], [0.0, 0.0, 13.94], [2.48, 6.26, 14.06], [3.78, 2.63, 16.04], [8.98, 7.27, 16.16], [6.42, 3.63, 16.16], [6.48, 6.46, 16.28], [2.62, 6.46, 18.26], [0.0, 0.0, 18.38], [2.56, 3.63, 18.38], [7.64, 2.63, 18.5], [6.34, 6.26, 20.49], [6.42, 3.63, 20.61], [3.86, 0.0, 20.61], [3.92, 2.82, 20.72], [7.91, 2.76, 22.63], [2.67, 3.61, 22.89], [2.58, 14.49, 22.88], [2.43, 6.23, 22.95], [3.95, 2.66, 25.02], [3.86, 0.01, 25.15], [6.6, 3.63, 24.95], [6.36, 6.48, 25.03], [1.03, 6.42, 27.46], [0.13, 0.08, 27.44], [4.03, 4.08, 27.42], [8.15, 2.86, 27.31], [8.79, 10.03, 7.04], [3.43, 0.21, 7.8], [3.5, 11.2, 7.79], [3.66, 13.82, 7.0], [7.77, 13.73, 9.39], [5.21, 7.2, 9.35], [7.67, 10.91, 9.48], [5.06, 9.84, 9.65], [3.74, 13.54, 11.58], [3.82, 10.9, 11.71], [1.26, 7.27, 11.71], [9.04, 10.09, 11.83], [5.18, 10.09, 13.82], [7.68, 10.9, 13.94], [5.12, 7.27, 13.94], [7.61, 13.53, 14.06], [8.9, 9.9, 16.04], [6.39, 14.54, 16.16], [3.82, 10.9, 16.16], [3.88, 13.72, 16.28], [7.74, 13.72, 18.26], [5.12, 7.27, 18.38], [7.68, 10.9, 18.38], [5.05, 9.9, 18.5], [3.75, 13.53, 20.49], [3.82, 10.9, 20.61], [8.98, 7.27, 20.61], [9.04, 10.09, 20.72], [5.22, 10.08, 22.65], [7.67, 11.0, 22.77], [5.01, 7.27, 22.73], [7.6, 13.6, 22.99], [8.91, 9.92, 24.8], [8.85, 7.31, 24.94], [3.83, 10.87, 24.96], [3.88, 13.7, 25.31], [7.61, 13.82, 27.4], [5.41, 6.66, 27.49], [8.73, 10.75, 27.43], [4.49, 9.7, 27.48], [3.9, 6.98, 41.03], [4.47, 5.37, 38.79], [5.55, 6.67, 37.61], [3.89, 6.99, 36.44], [4.47, 5.38, 34.22], [3.88, 6.98, 31.99], [5.55, 6.65, 30.88], [4.49, 5.38, 29.68], [3.4, 4.07, 41.03], [3.97, 2.46, 38.79], [5.05, 3.76, 37.61], [3.39, 4.08, 36.44], [3.96, 2.47, 34.22], [3.36, 4.08, 31.96], [5.0, 3.74, 30.83], [3.96, 2.41, 29.68], [1.16, 6.01, 41.03], [1.73, 4.4, 38.79], [2.81, 5.7, 37.61], [1.15, 6.02, 36.44], [1.73, 4.41, 34.22], [1.14, 6.0, 31.96], [2.79, 5.68, 30.77], [1.71, 4.38, 29.51], [2.89, 1.16, 41.03], [5.99, 14.09, 38.79], [4.54, 0.85, 37.61], [2.88, 1.18, 36.44], [5.98, 14.1, 34.22], [2.87, 1.17, 31.97], [4.54, 0.81, 30.79], [5.97, 14.07, 29.66], [0.66, 3.1, 41.03], [1.22, 1.49, 38.79], [2.31, 2.79, 37.61], [0.65, 3.12, 36.44], [1.22, 1.51, 34.22], [0.64, 3.11, 31.93], [2.29, 2.78, 30.76], [1.23, 1.46, 29.59], [6.14, 5.04, 41.03], [6.71, 3.43, 38.79], [7.79, 4.73, 37.61], [6.13, 5.05, 36.44], [6.7, 3.44, 34.22], [6.14, 5.03, 31.98], [7.78, 4.71, 30.73], [6.63, 3.44, 29.59], [4.91, 12.79, 41.03], [5.48, 11.18, 38.79], [6.56, 12.48, 37.61], [4.9, 12.81, 36.44], [5.48, 11.2, 34.22], [4.9, 12.8, 31.97], [6.57, 12.48, 30.81], [5.52, 11.18, 29.61], [0.15, 0.19, 41.03], [3.25, 13.12, 38.79], [4.33, 14.42, 37.61], [0.14, 0.21, 36.44], [3.24, 13.13, 34.22], [0.13, 0.21, 31.96], [4.31, 14.4, 30.8], [3.27, 13.1, 29.63], [5.63, 2.13, 41.03], [6.2, 0.52, 38.79], [7.28, 1.82, 37.61], [5.62, 2.15, 36.44], [6.2, 0.54, 34.22], [5.63, 2.13, 31.97], [7.29, 1.83, 30.76], [6.22, 0.53, 29.59], [4.41, 9.88, 41.03], [4.98, 8.28, 38.79], [6.06, 9.57, 37.61], [4.4, 9.9, 36.44], [4.97, 8.29, 34.22], [4.41, 9.9, 31.97], [6.06, 9.57, 30.77], [4.99, 8.22, 29.68], [2.17, 11.82, 41.03], [2.74, 10.21, 38.79], [3.82, 11.51, 37.61], [2.16, 11.84, 36.44], [2.74, 10.23, 34.22], [2.17, 11.83, 31.98], [3.84, 11.49, 30.78], [2.74, 10.21, 29.64], [7.66, 13.76, 41.03], [8.22, 12.15, 38.79], [9.3, 13.45, 37.61], [7.64, 13.77, 36.44], [8.22, 12.16, 34.22], [7.66, 13.77, 31.97], [9.32, 13.44, 30.77], [8.22, 12.13, 29.66], [1.67, 8.92, 41.03], [2.24, 7.31, 38.79], [3.32, 8.6, 37.61], [1.66, 8.93, 36.44], [2.23, 7.32, 34.22], [1.66, 8.92, 31.98], [3.34, 8.61, 30.81], [2.27, 7.32, 29.65], [7.15, 10.85, 41.03], [7.72, 9.25, 38.79], [8.8, 10.54, 37.61], [7.14, 10.87, 36.44], [7.71, 9.26, 34.22], [7.14, 10.86, 31.97], [8.79, 10.52, 30.81], [7.73, 9.19, 29.6], [6.64, 7.95, 41.03], [7.21, 6.34, 38.79], [8.29, 7.63, 37.61], [6.63, 7.96, 36.44], [7.21, 6.35, 34.22], [6.65, 7.97, 31.99], [8.31, 7.61, 30.8], [7.17, 6.35, 29.66]], "largest_force_eV_per_A": 0.044}, "notes_on_the_results": {"warnings": ["r²SCAN all but closes ZnSnSb₂'s gap, so its edges are less sure.", "The Fermi level has reached r²SCAN's own conduction band, whose carriers hold it back, so the barriers are less sure. The edges are read just behind the relaxed atoms.", "The joined cell has rearranged, moving an atom of Sb in ZnSnSb₂ by 1.6 Å, and another search could end elsewhere.", "The crystals have begun to react or mix, and the values include that. These atoms have lost at least half of their shortest bonds to their own crystal, and are bonded to the other: 1 Sn of ZnSnSb₂ (from Sb to Ti)."]}, "run_times": ["structure search with the learned potential PET-MAD and D3 (200 atoms): 313 s on 16 vCPUs (AMD EPYC).", "r²SCAN+rVV10 potentials and edges of a bulk crystal in our DFT code (8 atoms): 10 s on 16 vCPUs (AMD EPYC).", "HSE06 band edges of a bulk crystal in our DFT code (8 atoms): 34 s on 16 vCPUs (Intel Xeon).", "r²SCAN+rVV10 relaxation of a slab in our DFT code, 3 runs (80 to 200 atoms): 82 to 573 s each on 16 vCPUs (AMD EPYC).", "r²SCAN+rVV10 single point of a slab in our DFT code, 3 runs (80 to 200 atoms): 98 to 394 s each on 16 vCPUs (AMD EPYC)."]}